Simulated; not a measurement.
{"formula": "Li3GdAt6", "space_group": "C2", "property": "effective masses", "method": {"name": "r²SCAN+rVV10 without spin–orbit coupling or phonons, as the bare bands' conductivity masses, averaged over each edge's carriers at 300 K", "program": "The DFT code and BoltzTraP2 26.3.1", "known_error": "We have no test on magnets or on bands as narrow as its electrons', whose masses depend strongly on the functional, and whose real carriers often hop as small polarons."}, "notes": ["A carrier's mass is the harmonic mean over directions.", "The distance to the next band is the least at one k-point, among the states within 0.1 eV of the edge.", "A density-of-states mass is that of one band with both spins which would hold as many carriers.", "The moments are held in their order, which a real crystal may have lost at 300 K. Another order, even of nearly the same energy, can halve or double a heavy mass.", "Values are capped at 50 mₑ. A heavier mass is only rough, and the interpolation's noise can make it far too light.", "Coordinates of k are in the reciprocal axes of the conventional cell.", "The remaining notes are on the crystal's structure and ground state.", "Nearly all the compounds of At from which the hull is built are copies of like elements' compounds, so a missing competing phase is likelier than usual.", "Spin–orbit coupling, left out unless a result names it, is strong in At. In our r²SCAN tests it raised four astatides' formation energies by 0.2 eV per At atom, lowered KAtF₄'s by as much, and narrowed the astatides' gaps by up to 0.9 eV.", "The gap in r²SCAN+rVV10 is typically 20 to 30% too narrow, by our tests.", "With spin–orbit coupling a gap in r²SCAN+rVV10 is usually too narrow, so it needn't be nearer the real one than the gap without.", "r²SCAN+rVV10 can choose the wrong magnetic order, or give one to a crystal that really has none."], "caution": "Some of these results are doubtful; see the notes after them.", "values": {"electron_mass_mₑ": "over 50", "electron_masses_by_direction_mₑ": {"at 20° from the normal to the bc plane": "over 50", "along b": "over 50", "at 20° from c": "over 50"}, "electron_density_of_states_mass_mₑ": 30, "effective_density_of_conduction_states_at_300_K_per_cm3": 4.1e+21, "conduction_bottom_at": "zone-boundary point k = (0.5, 0.5, −0.5)", "distance_to_the_next_conduction_band_of_its_spin_eV": 0.03, "distance_to_the_conduction_bottom_of_the_other_spin_eV": 0.67, "hole_mass_mₑ": 1.1, "hole_masses_by_direction_mₑ": {"along a": 0.97, "along b": 1.0, "normal to the ab plane": 1.6}, "hole_density_of_states_mass_mₑ": 1.6, "effective_density_of_valence_states_at_300_K_per_cm3": 5.1e+19, "valence_top_at": "Γ", "distance_to_the_next_valence_band_of_its_spin_eV": 0.0, "distance_to_the_valence_top_of_the_other_spin_eV": 0.09}, "structure": {"cell": {"a": 7.596, "b": 13.176, "c": 7.601, "beta": 109.09}, "sites": [["Li", "2a", 0, 0, 0], ["Li", "2a", 0, 0.3458, 0], ["Li", "2b", 0, 0.8275, 0.5], ["Gd", "2a", 0, 0.6761, 0], ["At", "4c", 0.2484, 0.845, 0.2578], ["At", "4c", 0.2413, 0.1782, 0.2492], ["At", "4c", 0.2521, 0.507, 0.2486]], "relaxed_in": "r²SCAN+rVV10", "starting_structure": "a guess, made by putting other elements into another crystal's structure, with its cell estimated from like compounds, by learned potentials and a fit to DFT's volumes"}, "ground_state": {"method": "r²SCAN+rVV10", "program": "dft", "energy_above_hull_meV_per_atom": 2, "magnetic_order": "ferromagnetic", "kind_of_order_is_decided_in_this_method": false}, "notes_on_the_results": {"notes": ["Spin–orbit coupling, which is left out, takes much of r²SCAN+rVV10's gap, so the real masses may be far from these, and even several times lighter.", "Electrons, whose edge lies at the zone-boundary point k = (0.5, 0.5, −0.5): 800 mₑ at 20° from the normal to the bc plane, 1000 along b and 1300 at 20° from c, with a harmonic mean of 990. Their density-of-states mass, that of one band with both spins which would hold as many carriers as all their valleys do, is 30.1 mₑ. At the edge's own wavevector, the next band of its spin lies 0.05 eV higher. Among the states within 0.1 eV of the edge, that vertical distance falls to about 0.03 eV. The other spin's edge lies about 0.67 eV higher.", "HSE06 puts the conduction bottom at zone-boundary point k = (0, 1, 0), so the electrons' masses may differ from these.", "The conduction bottom is probably gadolinium's empty 4f level, as it chiefly was in 161 of the 162 similar crystals with such heavy electrons whose edges we analysed. The electrons' masses then depend strongly on where that level falls, and in one repeat a second code's was nearly three times as heavy.", "The remaining notes are on the crystal's structure and ground state.", "The magnetic order is undecided, since the lowest states are too close to rank with confidence. The spins lie 7.6 Å or more apart and hardly couple, so they would be paramagnetic at all but the lowest temperatures."]}, "run_times": {"this_property": ["r²SCAN+rVV10 single point with band energies, 7 runs (10 atoms, 150 k-points, spin-polarised): from 1.7 min (bands at 258 k-points) to 7.2 min (bands at 295 k-points) on 16 vCPUs, summing to 29 min.", "BoltzTraP2, band interpolation and Boltzmann transport (10 atoms, 15 bands, 751 irreducible k-points): 37 s on 4 vCPUs (Intel Xeon).", "Together these used 7.8 vCPU-hours."]}}